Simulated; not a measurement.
{"formula": "BaSrTi2O6", "space_group": "Fm-3m", "property": "relaxed structure and ground state", "method": {"name": "PBE0", "program": "dft", "in_general": "The crystal is relaxed with density functional theory in a plane-wave PAW code, using PBE0, a hybrid functional with a quarter of exact exchange, with spin. DFT starts from a learned potential's guess (PET-MAD or PET-OMat) where that lies near the starting structure, and from the starting structure too where the guess goes far. A few collinear magnetic orders are tried wherever a moment survives, and the relaxation keeps the starting symmetry unless such an order lowers it. All this is at 0 K, for perfectly ordered crystals, without zero-point energy, spin–orbit coupling, a Hubbard U or long-range dispersion forces. Here r²SCAN relaxes each crystal first and searches its magnetic orders. PBE0 then relaxes it again on a coarser k-mesh, and its energy is corrected to the usual mesh by the change that r²SCAN shows between the two. In HSE06, where we tested it, that leaves an error of about 2 meV per atom in an insulator, and up to 20 in a metal. Where both functionals give a crystal no moments and a gap of over 0.15 eV, and r²SCAN shows that the coarser mesh displaces its structure, that is corrected in the same way.", "caveats": ["The real crystal has Ba and Sr at random. This is an ordered cubic model of it, in which they alternate."]}, "structure": {"cell": {"a": 7.873}, "sites": [["Ba", "4a", 0, 0, 0], ["Sr", "4b", 0.5, 0.5, 0.5], ["Ti", "8c", 0.25, 0.25, 0.25], ["O", "24d", 0, 0.25, 0.25]], "relaxed_in": "PBE0", "starting_structure": "a guess, made by putting Sr on some of the Ba sites of a supercell of BaTiO3", "before_relaxation": {"space_group": "Fm-3m", "cell": {"a": 7.899}, "sites": [["Ba", "4a", 0, 0, 0], ["Sr", "4b", 0.5, 0.5, 0.5], ["Ti", "8c", 0.25, 0.25, 0.25], ["O", "24d", 0, 0.25, 0.25]]}}, "values": {"volume_Å3_per_atom": 12.2, "density_g_per_cm3": 5.67, "band_gap_eV": 4.05, "least_direct_gap_eV": 4.05, "magnetic_order": "none"}, "notes_on_the_results": {"notes": ["Relaxed BaSrTi₂O₆: space group Fm-3m, 10 atoms in the primitive cell, 12.20 Å³ per atom, 5.67 g/cm³", "Neighbours: Ba has 12 O at 2.78 Å [BaO₁₂ cuboctahedron]. Sr has 12 O at 2.78 Å [SrO₁₂ cuboctahedron]. Ti has 6 O at 1.97 Å [TiO₆ octahedron]. O has 2 Ti at 1.97 Å (180° apart), 2 Ba at 2.78 Å and 2 Sr at 2.78 Å. The shortest Ba–Ti distance is 3.41 Å, Sr–Ti 3.41 Å, Ba–Sr 3.94 Å and Ti–Ti 3.94 Å.", "Formation energy: −3.265 eV per atom, from bcc Ba (space group Im-3m), fcc Sr (space group Fm-3m), ω-Ti (space group P6/mmm; PBE0 puts this form 12 meV per atom lower than hcp Ti) and O₂ molecules.", "Magnetism: no moments.", "r²SCAN had relaxed the crystal to 12.35 Å³ per atom.", "Band gap (PBE0): 4.05 eV, direct, at Γ. On this structure r²SCAN's gap is 2.24 eV, and direct."]}, "run_times": {"this_calculation": ["The learned potential PET-MAD, first guess at the structure, which DFT may not use (10 atoms): 14 s on 4 vCPUs (AMD EPYC).", "r²SCAN single point, 4 runs (10 atoms): from 6 s (4×4×4 k-mesh, spin-polarised) to 10 s (7×7×7 k-mesh) on 4 vCPUs (Intel Xeon), summing to 29 s.", "r²SCAN relaxation (10 atoms, 4×4×4 k-mesh, 2 steps): 6 s on 4 vCPUs (Intel Xeon).", "PBE0 relaxation (10 atoms, 4×4×4 k-mesh, 4 steps): 21 s on 16 vCPUs (AMD EPYC).", "r²SCAN single point with band energies, 2 runs (10 atoms, 4×4×4 k-mesh): 4 s (bands at 2 k-points) and 9 s (bands at 32 k-points) on 4 vCPUs (Intel Xeon).", "PBE0 single point (10 atoms, 4×4×4 k-mesh): 6 s on 16 vCPUs (AMD EPYC).", "Together these used 11 vCPU-minutes."]}}